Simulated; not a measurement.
{"film": "amorphous Ga–Zn oxide (Ga:Zn = 1:2)", "defect": "one H in an oxygen vacancy", "series": "Single H atoms in oxygen vacancies in amorphous Ga–Zn oxide (Ga:Zn = 1:2), from site to site", "method": "Plane-wave PAW DFT in our DFT code, at the one k-point (¼, ¼, ¼) and at the film's own fixed lattice. r²SCAN found the structures, with the middle of a smooth cutoff at 330 eV in the searches and then at 540 eV. HSE06, DD-PBE0 and HISS are single points at those structures, at 510 eV. DD-PBE0 has 1/ε∞ = 0.302 of exact exchange, by the film's calculated ε∞, and HISS is a double range-separated hybrid. An even number of electrons was relaxed without spin, and then tested for a lower magnetic state in r²SCAN, but in the hybrids only at saddles with a narrow gap. \"HSE06, relaxed\" is no single point, but has each structure converged again in HSE06. At each charge DFT relaxed starting structures about the site, and for a full shell that stayed there a learned potential proposed more. The lowest form at the site was taken, which needn't be the lowest in the cell. Where hops were searched, it then settled, step by step, into any lower minimum that it reaches with its electrons kept, either over less than 0.2 eV or, if that minimum is no hop away, by a way no higher than its lowest hop. Values are for the settled form unless they say otherwise. Only forms with the H on metal were searched, and a hydroxyl beside trapped electrons may lie lower. Further electrons count as the defect's if a metal within 4.2 Å of the H has a good share of them, so their trap may be a new bond beside it. Some starts at −1 moved metals or an O by 1 to 3 Å to make room for one, and how fast such a form arises is unknown. The learned potential followed up only the first round of those starts, and only where that gave a new or lower form. A hop moves an O or H by over 1.5 Å to another site, or changes what an H is bonded to. It keeps any trapped electrons at every minimum and saddle on its way, and in r²SCAN has a barrier back of at least 0.15 eV. Its barrier is r²SCAN's highest saddle over the start, with no zero-point energy or correction for images. Where it has several, those within 0.1 eV of that one were tested too, and some lower ones, as where its prefactor is large. Its rate adds the waiting time over any of them that lengthens the wait by a quarter or more in some method. An untested one may still be the slowest. A rate is along that one way, and counts no time in any minimum but the start. A hop's end may fall further. A single hop may be undone, so these aren't the activation energies of diffusion. Climbing-image nudged elastic bands (NEBs) ran towards the likeliest neighbouring minima. A saddle was sought at each hump, and any that converged was relaxed down both sides, until saddles, or NEBs with no hump, joined the two ends, or a few rounds had run. The lowest hops found are given, with each sort of end in turn. Rates are from harmonic transition-state theory with quantum modes and no thermal expansion, times Skodje and Truhlar's tunnelling factor for a parabolic barrier. A prefactor is one saddle's rate divided by exp(−barrier/kT), so it includes the zero-point energy, which the barrier leaves out. Every method's rate has r²SCAN's prefactor, in which any other mode within 15 cm⁻¹ of zero counts as 15. The modes are the whole cell's, at the lower cutoff. Structures and charges are r²SCAN's. In, Ga and Zn count as bonded to O within 2.65, 2.35 and 2.5 Å, and to H within 2.45, 2.2 and 2.25. A bond to O is broken or made if it passes that by 0.15 Å on both sides. Coordinates are in Å from the O, the vacant site, the H or the middle of two H.", "film's_making": "The film is modelled by 7 cubic, periodic and stoichiometric cells of 156 atoms, with no surface and no hydrogen of their own. A learned potential cooled each from a melt, at 30 K/ps from 1,900 to 700 K, at no pressure. Most compositions were cooled more slowly, but those like this one then tend to crystallise. 1 more of this film's cells was dropped for beginning to crystallise. r²SCAN relaxed the cells to zero pressure, though a cube keeps a shear stress of about 1 GPa, and aged them: it put a vacancy (neutral, and +2) or a proton at each O, or a hydride beside each metal atom, relaxed, undid that and relaxed again, and kept any form that was over 0.04 eV lower with no O–O or metal–metal bond. A wider search can still find lower ones. A sputtered or ALD film isn't made so, and its structure may differ.", "known_errors": "At 34 sites r²SCAN's search was repeated with twice the effort and another seed. Of their 50 lowest barriers, 37 stayed within 0.05 eV. The rest moved by a median of 24%, and three several-fold, mostly as the defect began in another form. At the full cutoff and with opposite finite differences, 12 hops' r²SCAN prefactors moved by 0.08 of a decade (root mean square; 20%), but the harmonic approximation itself wasn't tested. Converged again in cells eight times as large, in r²SCAN at the lower cutoff, 61 barriers moved by 0.10 eV (root mean square; 12% of their mean), and most where the defect rearranges the film widely. Nine more had saddles whose filled level lay over r²SCAN's conduction edge or within 0.3 eV of it, and at least four of those ionised. Even with their electrons kept at the defect, the nine fell by 25% on average (17% in HSE06 at those structures), and two by over 75%. At the same structures, 31 r²SCAN barriers differed in VASP by 0.05 eV (root mean square; 6%). Against the RPA at the same structures, 36 barriers of defects with H were on average 12% lower in r²SCAN, and 7 to 8% in HSE06 and DD-PBE0, while HISS's scattered by 12%. For 24 of bare vacancies, the root mean square difference was 5% in HSE06 and DD-PBE0, 10% in r²SCAN and 14% in HISS.", "lab_check": "We found no measured barrier or rate that is known to be this defect's, so these values are unchecked. Models of films' anneals and transistors' drift that were built on like calculations have missed their tests against measurements.", "cell": {"atoms": "Ga24 Zn48 O84", "side_Å": 12.61, "film's_density_g/cm³": 5.14}, "site": "cell 3, site 124 (GaZn3), an O that was chosen at random, apart from its cell's others", "charges": [{"charge": "+1", "start": {"vacant_O_site_in_the_perfect_film": {"its_metals_(and_how_many_O_each_has)": "Ga at 1.87 Å (4 O), Zn at 1.99 Å (4 O), Zn at 2.20 Å (4 O), Zn at 2.21 Å (4 O)", "Bader_charge_e": -1.29, "electron's_potential_energy_over_the_mean_at_O_eV": -0.26}, "hydrogen_is": "H on metal", "hydrogen": [{"nearest_O_Å": 2.765, "its_metals": "Ga at 1.62 Å (3 O), Zn at 1.84 Å (3 O)", "Bader_charge_e": -0.43}]}, "search": "50 relaxations at neighbouring places, 35 NEBs and 39 saddles", "hops": [{"hop": "H moves among the metals", "saddles_on_the_way": 3, "H_moves_Å": [1.75], "film's_change": {"furthest_move": "Ga by 1.37 Å", "move_over_0.5_Å": "1 Ga, 6 O and 5 Zn", "bonds_broken": "4 Zn–O", "bonds_made": "2 Ga–O and 4 Zn–O"}, "saddle": {"its_unstable_mode_moves_most": "H", "hydrogen": [{"nearest_O_Å": 2.55, "its_metals": "Zn at 1.88 Å (3 O), Ga at 1.97 Å (3 O), Zn at 2.00 Å (3 O)", "Bader_charge_e": -0.47}], "atoms_within_3.5_Å_of_the_moving_H_xyz": "H 0.00 0.00 0.00; Zn 0.00 0.36 1.84; Ga -0.22 -0.95 -1.72; Zn 1.72 0.93 -0.42; O 1.42 -0.18 -2.11; O -0.05 -2.67 -1.06; O -0.31 2.29 1.82; O -1.53 -0.74 2.48; Zn -2.84 -0.10 1.36; O -0.52 1.92 -2.63; O 1.66 2.86 -0.41; O 2.28 -2.34 0.70; O 3.37 0.37 0.32; O -1.39 -0.76 -3.06", "imaginary_wavenumber_cm⁻¹": 130}, "end": {"hydrogen_is": "H on metal", "hydrogen": [{"nearest_O_Å": 2.713, "its_metals": "Zn at 1.63 Å (3 O), Zn at 1.67 Å (3 O)", "Bader_charge_e": -0.4}]}, "end_over_the_start_eV": {"r²SCAN": 0.39, "HSE06": 0.51, "DD-PBE0": 0.58, "HISS": 0.73, "HSE06, relaxed": 0.51}, "barrier_eV": {"r²SCAN": 0.79, "HSE06": 0.89, "DD-PBE0": 0.94, "HISS": 1.07, "HSE06, relaxed": 0.89}, "barrier's_range_across_methods": {"eV": 0.28, "percent_of_their_mean": 31}, "zero-point_change_eV": -0.08, "rates": {"100 °C": {"prefactor_THz": 37.0, "log10_of_the_rate_per_second": {"r²SCAN": 2.9, "HSE06": 1.6, "DD-PBE0": 0.8, "HISS": -0.9, "HSE06, relaxed": 1.6}, "range_in_decades": 3.8, "H's_rate_over_D's": 1.5}, "250 °C": {"prefactor_THz": 22.0, "log10_of_the_rate_per_second": {"r²SCAN": 5.8, "HSE06": 4.8, "DD-PBE0": 4.3, "HISS": 3.0, "HSE06, relaxed": 4.8}, "range_in_decades": 2.7, "H's_rate_over_D's": 1.3}, "400 °C": {"prefactor_THz": 18.0, "log10_of_the_rate_per_second": {"r²SCAN": 7.4, "HSE06": 6.6, "DD-PBE0": 6.2, "HISS": 5.2, "HSE06, relaxed": 6.6}, "range_in_decades": 2.1, "H's_rate_over_D's": 1.2}}}, {"hop": "from H on metal to a hydroxyl", "saddles_on_the_way": 1, "H_moves_Å": [2.05], "film's_change": {"furthest_move": "Zn by 0.47 Å"}, "saddle": {"its_unstable_mode_moves_most": "H", "hydrogen": [{"nearest_O_Å": 1.39, "next_O_Å": 2.74, "between_those_O_Å": 3.27, "nearest_O's_metals": "Zn at 1.96 Å (4 O), Ga at 1.97 Å (4 O), Zn at 2.04 Å (4 O)", "its_metals": "Ga at 1.93 Å (3 O), Zn at 1.99 Å (3 O)", "Bader_charge_e": 0.04}], "atoms_within_3.5_Å_of_the_moving_H_xyz": "H 0.00 0.00 0.00; O 0.75 0.93 0.70; Ga 0.05 -1.37 -1.36; Zn -1.65 -0.77 0.82; Zn 0.52 -0.11 2.34; Zn 2.46 0.39 -0.27; O 1.88 -0.83 -1.81; O -2.19 1.10 1.50; O 0.10 1.29 -2.69; O -0.90 -1.50 2.44; Ga 0.98 2.84 0.25; Zn -2.23 2.09 -0.25; O -2.62 0.82 -1.72; O -0.91 -1.27 -2.96; O -0.65 3.29 -0.53; O 0.45 -3.25 -1.04", "imaginary_wavenumber_cm⁻¹": 1276}, "end": {"hydrogen_is": "a hydroxyl", "hydrogen": [{"nearest_O_Å": 0.977, "next_O_Å": 2.52, "between_those_O_Å": 2.99, "nearest_O's_metals": "Ga at 2.02 Å (4 O), Zn at 2.04 Å (4 O), Zn at 2.16 Å (4 O)", "Bader_charge_e": 0.56}], "trapped_electrons": {"of_the_highest_filled_level": "Ga with 3 O has 20% (and gains 0.74 e), Zn with 3 O has 17% (and gains 0.42 e)", "closest_of_those_metals": "Ga–Zn at 2.55 Å, against 3.43 in the perfect film"}}, "end_over_the_start_eV": {"r²SCAN": 0.43, "HSE06": 0.42, "DD-PBE0": 0.47, "HISS": 0.63, "HSE06, relaxed": 0.41}, "barrier_eV": {"r²SCAN": 1.17, "HSE06": 1.22, "DD-PBE0": 1.3, "HISS": 1.5, "HSE06, relaxed": 1.22}, "barrier's_range_across_methods": {"eV": 0.33, "percent_of_their_mean": 26}, "zero-point_change_eV": -0.09, "rates": {"100 °C": {"prefactor_THz": 1300.0, "log10_of_the_rate_per_second": {"r²SCAN": -0.7, "HSE06": -1.4, "DD-PBE0": -2.5, "HISS": -5.2, "HSE06, relaxed": -1.4}, "range_in_decades": 4.4, "H's_rate_over_D's": 4.0}, "250 °C": {"prefactor_THz": 350.0, "log10_of_the_rate_per_second": {"r²SCAN": 3.3, "HSE06": 2.8, "DD-PBE0": 2.0, "HISS": 0.1, "HSE06, relaxed": 2.8}, "range_in_decades": 3.2, "H's_rate_over_D's": 2.2}, "400 °C": {"prefactor_THz": 220.0, "log10_of_the_rate_per_second": {"r²SCAN": 5.6, "HSE06": 5.2, "DD-PBE0": 4.6, "HISS": 3.1, "HSE06, relaxed": 5.2}, "range_in_decades": 2.5, "H's_rate_over_D's": 1.8}}}, {"hop": "from H on metal to a hydroxyl", "saddles_on_the_way": 3, "H_moves_Å": [2.63], "film's_change": {"furthest_move": "Zn by 2.34 Å", "move_over_0.5_Å": "3 Zn", "bonds_broken": "4 Zn–O", "bonds_made": "1 Ga–O and 4 Zn–O"}, "saddle": {"its_unstable_mode_moves_most": "H", "hydrogen": [{"nearest_O_Å": 1.437, "next_O_Å": 2.82, "between_those_O_Å": 3.43, "nearest_O's_metals": "Ga at 1.90 Å (4 O), Zn at 2.02 Å (5 O), Zn at 2.12 Å (4 O)", "its_metals": "Zn at 1.92 Å (3 O), Ga at 1.98 Å (3 O)", "Bader_charge_e": 0.04}], "atoms_within_3.5_Å_of_the_moving_H_xyz": "H 0.00 0.00 0.00; O -1.41 -0.18 0.22; Zn 1.15 1.05 1.13; Ga 1.53 -0.18 -1.25; Ga -1.94 0.80 -1.31; Zn -1.56 -1.96 -0.72; O 1.06 -0.15 2.61; O -0.29 2.43 1.53; O -0.11 -2.81 0.67; O -0.88 2.18 -1.80; O 0.71 0.08 -2.92; O 2.13 -2.03 -1.11; Zn 0.75 -2.14 2.35; O -2.15 -0.70 -2.36; Zn -0.46 3.34 -0.26; Zn -3.32 0.18 1.07", "imaginary_wavenumber_cm⁻¹": 1285}, "end": {"hydrogen_is": "a hydroxyl", "hydrogen": [{"nearest_O_Å": 0.971, "next_O_Å": 2.44, "between_those_O_Å": 3.41, "nearest_O's_metals": "Ga at 1.97 Å (4 O), Zn at 2.03 Å (4 O), Zn at 2.23 Å (5 O)", "Bader_charge_e": 0.6}], "trapped_electrons": {"of_the_highest_filled_level": "Ga with 3 O has 24% (and gains 0.81 e), Zn with 3 O has 18% (and gains 0.35 e)", "closest_of_those_metals": "Ga–Zn at 2.54 Å, against 3.43 in the perfect film"}}, "end_over_the_start_eV": {"r²SCAN": -0.03, "HSE06": 0.01, "DD-PBE0": 0.11, "HISS": 0.34, "HSE06, relaxed": 0.02}, "barrier_eV": {"r²SCAN": 1.36, "HSE06": 1.49, "DD-PBE0": 1.62, "HISS": 1.84, "HSE06, relaxed": 1.49}, "barrier's_range_across_methods": {"eV": 0.48, "percent_of_their_mean": 31}, "zero-point_change_eV": -0.11, "rates": {"100 °C": {"prefactor_THz": 1300.0, "log10_of_the_rate_per_second": {"r²SCAN": -3.3, "HSE06": -5.0, "DD-PBE0": -6.7, "HISS": -9.7, "HSE06, relaxed": -5.0}, "range_in_decades": 6.5, "H's_rate_over_D's": 4.1}, "250 °C": {"prefactor_THz": 330.0, "log10_of_the_rate_per_second": {"r²SCAN": 1.4, "HSE06": 0.1, "DD-PBE0": -1.0, "HISS": -3.2, "HSE06, relaxed": 0.2}, "range_in_decades": 4.6, "H's_rate_over_D's": 2.2}, "400 °C": {"prefactor_THz": 190.0, "log10_of_the_rate_per_second": {"r²SCAN": 4.1, "HSE06": 3.1, "DD-PBE0": 2.2, "HISS": 0.5, "HSE06, relaxed": 3.1}, "range_in_decades": 3.6, "H's_rate_over_D's": 1.8}}}]}], "note_on_the_runs": "A run of rough relaxations has up to four, with the time of all and the steps of the longest.", "run_times": ["rough r²SCAN relaxations of a search, in our DFT code, 14 runs (156 atoms): 387 to 1,618 s each on 4 vCPUs (AMD EPYC, Intel Xeon).", "rough r²SCAN bands, with their saddles and descents, in our DFT code, 35 runs (156 atoms): 348 to 4,296 s each on 4 vCPUs (AMD EPYC, Intel Xeon).", "r²SCAN saddle search and single point, in our DFT code, 3 runs (156 atoms): 299 to 412 s each on 8 vCPUs (Intel Xeon).", "single points in HSE06, DD-PBE0, HISS, with the search for lower states, in our DFT code, 5 runs (156 atoms): 1,102 to 2,269 s each on 16 vCPUs (Intel Xeon).", "HSE06 saddle search and single point, in our DFT code, 3 runs (156 atoms): 685 to 1,880 s each on 16 vCPUs (AMD EPYC, Intel Xeon).", "r²SCAN relaxation and single point, in our DFT code, 3 runs (156 atoms): 140 to 283 s each on 8 vCPUs (AMD EPYC, Intel Xeon).", "HSE06 relaxation and single point, in our DFT code, 2 runs (156 atoms): 509 to 684 s each on 16 vCPUs (AMD EPYC, Intel Xeon).", "the whole cell's rough r²SCAN force constants, by finite differences, in our DFT code (156 atoms): 5,699 s on 16 vCPUs (AMD EPYC 9755).", "the whole cell's rough r²SCAN force constants, by finite differences, in our DFT code, 3 runs (156 atoms): 9,993 to 10,243 s each on 4 vCPUs (AMD EPYC).", "single points in HSE06, DD-PBE0, HISS, with the search for lower states, in our DFT code (156 atoms): 38 s on one H100.", "HSE06 relaxation and single point, in our DFT code (156 atoms): 31 s on one H100."]}